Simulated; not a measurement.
{"formula": "Na3Al(SO4)3", "space_group": "R-3", "property": "effective masses", "method": {"name": "r²SCAN without spin–orbit coupling or phonons, as the bare bands' conductivity masses, averaged over each edge's carriers at 300 K", "program": "The DFT code and BoltzTraP2 26.3.1", "known_error": "We have no test on bands as narrow as its holes', whose masses depend strongly on the functional, and whose real carriers often hop as small polarons, while in our tests the electrons' masses of 12 semiconductors were 8% off HSE06's."}, "notes": ["A carrier's mass is the harmonic mean over directions.", "The distance to the next band is the least at one k-point, among the states within 0.1 eV of the edge.", "Coordinates of k are in the reciprocal axes of the conventional cell.", "The remaining notes are on the crystal's structure and ground state.", "The gap in r²SCAN is typically 20 to 30% too narrow, by our tests."], "structure": {"cell": {"a": 13.262, "c": 8.943}, "sites": [["Na", "18f", 0.0263, 0.44, 0.3234], ["Al", "3a", 0, 0, 0], ["Al", "3b", 0, 0, 0.5], ["S", "18f", 0.0231, 0.1816, 0.2418], ["O", "18f", 0.0151, 0.8886, 0.616], ["O", "18f", 0.0317, 0.746, 0.7572], ["O", "18f", 0.0321, 0.9012, 0.8854], ["O", "18f", 0.0876, 0.5697, 0.8942]], "relaxed_in": "r²SCAN", "starting_structure": "a guess, made by putting other elements into another crystal's structure, and relaxing or resizing it with learned potentials"}, "values": {"electron_mass_mₑ": 0.54, "electron_density_of_states_mass_mₑ": 0.53, "effective_density_of_conduction_states_at_300_K_per_cm3": 9.8e+18, "conduction_bottom_at": "Γ", "distance_to_the_next_conduction_band_eV": 2.08, "hole_mass_mₑ": 13, "hole_masses_by_direction_mₑ": {"in the ab plane": 11, "along c": 22}, "hole_density_of_states_mass_mₑ": 16, "effective_density_of_valence_states_at_300_K_per_cm3": 1.5e+21, "valence_top_at": "zone-boundary point k = (0, 1, 0.5)", "distance_to_the_next_valence_band_eV": 0.0}, "ground_state": {"method": "r²SCAN", "program": "dft", "energy_above_hull_meV_per_atom": 0, "magnetic_order": "none"}, "notes_on_the_results": {"notes": ["Two bands meet at the valence top, to within 5 meV."]}, "run_times": {"this_property": ["r²SCAN single point with band energies, 5 runs (38 atoms, 3×3×3 k-mesh): from 6 s (bands at 23 k-points) to 71 s (bands at 320 k-points) on 16 vCPUs, summing to 3.8 min.", "BoltzTraP2, band interpolation and Boltzmann transport (38 atoms, 11 bands, 309 irreducible k-points): 5 s on 4 vCPUs (AMD EPYC).", "Together these used 61 vCPU-minutes."]}}